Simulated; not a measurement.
{"material": "I-42d CuGaTe₂(110) on P4/nmm Ba₂OTe(001)", "family": "junctions of semiconductors and insulators", "design": {"substrate": "Ba2OTe", "film": "CuGaTe2", "fit": 1}, "method": "One abrupt interface between two stoichiometric slabs in vacuum, at 0 K, with the film strained to the substrate. Indices are on the axes of each space group's standard setting. Each crystal was relaxed beforehand in r²SCAN+rVV10 in VASP. The learned potential PET-MAD ranked its faces and endings, and with D3 chose the arrangement, and but for magnetic metals and some other magnets set the film's thinning and inner displacements and each slab's far face, which DFT holds as they are. r²SCAN+rVV10 in our DFT code (PAW, 480 eV, dipole correction) relaxed up to 6 Å on each side of the interface, and the same atoms of each slab alone, for up to three pairs of endings. The values are those of the pair with the highest work of separation less the cost of its two cuts, which is the potential's less what the bare slabs gain in DFT. Band edges are those of the unstrained bulk crystals in HSE06, plus any spin–orbit shift from r²SCAN in VASP, lined up by the atoms' potentials in each slab's middle, and followed to the interface along any field there.", "check_against_measurements": {"summary": "The valence offsets were compared with published measurements on 103 pairs, whatever face was measured, and the conduction offsets on 40, many of them derived from measured gaps. They were 0.91 and 0.93 eV off (root mean square). Half of the valence offsets were within 0.38 eV, but 19 missed by over 1 eV, and the worst by 3.9 eV. Sorted afterwards, those with a face that is said to be made neutral by a partly filled plane, or with a warning of a field, did no better than predicting no change, and those with a gap of over 6 eV were about 1.2 eV off. The work and the dipole are unchecked. About a fifth of the library was added after this comparison: most of its magnets, ordered alloys and semimetals, every crystal of over 24 atoms, and those with Pr, Nd or a noble gas.", "properties": {"valence offset": {"bar": "missed, with a mean error in a change of 0.92 eV, against a bar of 0.35 and 1.76 for predicting no change", "least_change_taken_as_resolved": "0.95 eV"}, "conduction offset": {"bar": "missed, with a mean error in a change of 0.70 eV, against a bar of 0.35 and 1.42 for predicting no change", "least_change_taken_as_resolved": "0.95 eV"}}}, "known_limit": "Our DFT code often warns that a k-mesh, which is shifted off Γ, lacks the crystal's symmetry. For 107 bulk crystals with that warning, the HSE06 gaps were within 0.1 eV of VASP's. Its effect on the slabs is untested.", "warnings": ["Nothing tests how far the two crystals would react in time, or whether this interface could be grown. Other faces, endings or oxygen contents can give very different values."], "substrate": {"formula": "Ba2OTe", "space_group": "P4/nmm", "lattice_lengths_A": [5.042, 5.042, 9.982], "face": "(001)", "cells_in_the_ending": 1, "outer_planes_before_relaxing": "Ba, Te at 0.4 Å, O at 2.4 Å", "on_the_relaxed_bare_face": "each element's outermost atom lies at a depth of 0.0 Å for Ba, 0.3 Å for Te and 2.4 Å for O", "hse06_gap_eV": 2.42, "r2scan_rvv10_gap_without_spin_orbit_coupling_eV": 2.1, "spin_orbit_coupling_included": true, "bare_ionisation_energy_eV": 4.44, "bare_electron_affinity_eV": 2.03}, "film": {"formula": "CuGaTe2", "space_group": "I-42d", "lattice_lengths_A": [6.003, 6.003, 11.971], "face": "(110)", "cells_in_the_ending": 1, "outer_planes_before_relaxing": "CuGaTe₂, CuGaTe₂ at 2.2 Å", "on_the_relaxed_bare_face": "each element's outermost atom lies at a depth of 0.0 Å for Te, 0.9 Å for Ga and 1.0 Å for Cu", "note": "The lattice lengths are the unstrained crystal's, and the bare levels the strained film's.", "hse06_gap_eV": 1.2, "r2scan_rvv10_gap_without_spin_orbit_coupling_eV": 0.78, "spin_orbit_coupling_included": true, "bare_ionisation_energy_eV": 4.97, "bare_electron_affinity_eV": 3.77}, "fit": "3 cells of CuGaTe₂(110) on 6 of Ba₂OTe(001), with [1-11] along [110], in 152.5 Å² and 228 atoms; the film is strained by +3.0% and −2.8% in the plane and +0.2% along its normal", "values": {"valence_offset_eV": 0.44, "conduction_offset_eV": -0.78, "work_of_separation_J_per_m2": 0.32, "shortest_distance_across_A": 2.71, "interface_dipole_eV": 0.97, "alignment": "straddling (type I), with the lower conduction edge in CuGaTe₂ and the higher valence edge in CuGaTe₂"}, "standard_errors": {}, "definitions": {"valence_offset_eV": "The film's valence edge less the substrate's.", "conduction_offset_eV": "The film's conduction edge less the substrate's.", "work_of_separation_J_per_m2": "The energy to part the interface into two relaxed slabs, with the film still strained.", "shortest_distance_across_A": "The shortest distance between an atom of the substrate and one of the film.", "interface_dipole_eV": "How far joining raises the film's levels against the substrate's, from where a common vacuum level puts them."}, "search": ["the learned potential PET-MAD, with D3's dispersion, relaxed 32 placings, and has a work of separation of 0.32 J/m² for this one", "Ba₂OTe ends, before relaxing and in one cell of its face, in Ba, Te at 0.4 Å, O at 2.4 Å", "CuGaTe₂ ends, before relaxing and in one cell of its face, in CuGaTe₂, CuGaTe₂ at 2.2 Å"], "other_endings": [], "bonding": "shortest distance across 2.71 Å (Ga–Te, the film's atom first); contacts within 1.17 times their covalent radii and 0.7 Å of both atoms' shortest: Ga–Te 0.7 per nm² at 2.71 Å, Te–Ba 4.6 per nm² at 3.53–3.97 Å, Cu–Ba 0.7 per nm² at 3.97 Å", "structure": {"cell_A": [[5.042, 5.042, 0.0], [-15.125, 15.125, 0.0], [0.0, 0.0, 56.0]], "symbols": "Ba Te O Ba Ba O Te Ba Ba Te O Ba Ba O Te Ba Ba Te O Ba Ba O Te Ba Ba Te O Ba Ba O Te Ba Ba Te O Ba Ba O Te Ba Ba Te O Ba Ba O Te Ba Ba Te O Ba Ba O Te Ba Ba Te O Ba Ba O Te Ba Ba Te O Ba Ba O Te Ba Ba Te O Ba Ba O Te Ba Ba Te O Ba Ba O Te Ba Ba Te O Ba Ba O Te Ba Te Cu Ga Te Te Cu Ga Te Te Cu Ga Te Te Cu Ga Te Te Cu Ga Te Te Cu Ga Te Te Cu Ga Te Te Cu Ga Te Te Cu Ga Te Te Cu Ga Te Te Cu Ga Te Te Cu Ga Te Te Cu Ga Te Te Cu Ga Te Te Cu Ga Te Te Cu Ga Te Te Cu Ga Te Te Cu Ga Te Te Cu Ga Te Te Cu Ga Te Te Cu Ga Te Te Cu Ga Te Te Cu Ga Te Te Cu Ga Te Te Cu Ga Te Te Cu Ga Te Te Cu Ga Te Te Cu Ga Te Te Cu Ga Te Te Cu Ga Te Te Cu Ga Te Te Cu Ga Te Te Cu Ga Te", "substrate_atoms": 96, "positions_from_the_learned_potential_A": [[-10.08, 12.61, 7.31], [-7.56, 10.09, 7.63], [-10.08, 12.61, 9.69], [-5.05, 15.13, 10.6], [-7.57, 12.6, 10.59], [-7.56, 10.08, 11.47], [-10.08, 12.6, 13.56], [-7.56, 10.08, 13.91], [-10.08, 12.6, 17.23], [-7.56, 10.08, 17.58], [-10.08, 12.6, 19.66], [-5.06, 15.1, 20.58], [-7.57, 12.56, 20.55], [-7.59, 10.07, 21.47], [-10.14, 12.52, 23.4], [-7.62, 10.09, 23.9], [-10.08, 17.65, 7.31], [-7.56, 15.13, 7.63], [-10.08, 17.65, 9.69], [-10.09, 15.13, 10.6], [-7.57, 17.65, 10.59], [-7.56, 15.13, 11.47], [-10.08, 17.65, 13.56], [-7.56, 15.13, 13.91], [-10.08, 17.65, 17.23], [-7.56, 15.13, 17.58], [-10.08, 17.65, 19.66], [-10.1, 15.09, 20.57], [-7.57, 17.61, 20.58], [-7.61, 15.08, 21.42], [-10.1, 17.61, 23.43], [-7.61, 15.03, 23.85], [-5.04, 7.57, 7.31], [-2.52, 5.04, 7.63], [-5.04, 7.57, 9.69], [-0.01, 10.08, 10.6], [-2.53, 7.56, 10.59], [-2.52, 5.04, 11.47], [-5.04, 7.56, 13.56], [-2.52, 5.04, 13.91], [-5.04, 7.56, 17.23], [-2.52, 5.04, 17.58], [-5.04, 7.56, 19.66], [-5.05, 5.06, 20.56], [-2.53, 7.58, 20.58], [-2.49, 5.03, 21.47], [-5.05, 7.62, 23.35], [-2.66, 5.17, 23.91], [-5.04, 12.61, 7.31], [-2.52, 10.09, 7.63], [-5.04, 12.61, 9.69], [-5.05, 10.08, 10.6], [-2.53, 12.6, 10.59], [-2.52, 10.08, 11.47], [-5.04, 12.6, 13.56], [-2.52, 10.08, 13.91], [-5.04, 12.6, 17.23], [-2.52, 10.08, 17.58], [-5.04, 12.6, 19.66], [-5.04, 10.09, 20.6], [-2.52, 12.61, 20.58], [-2.49, 10.07, 21.47], [-5.01, 12.52, 23.4], [-2.45, 10.09, 23.9], [0.0, 2.52, 7.31], [-12.6, 15.13, 7.63], [0.0, 2.53, 9.69], [5.04, 5.04, 10.6], [2.51, 2.52, 10.59], [-12.6, 15.13, 11.47], [-0.0, 2.52, 13.56], [-12.6, 15.13, 13.91], [-0.0, 2.52, 17.23], [-12.6, 15.13, 17.58], [-0.0, 2.52, 19.66], [-10.09, 20.13, 20.54], [-12.57, 17.63, 20.54], [-12.69, 15.17, 21.46], [-0.15, 2.73, 24.09], [-12.51, 15.03, 23.91], [0.0, 7.57, 7.31], [2.52, 5.04, 7.63], [0.0, 7.57, 9.69], [-0.01, 5.04, 10.6], [2.51, 7.56, 10.59], [2.52, 5.04, 11.47], [0.0, 7.56, 13.56], [2.52, 5.04, 13.91], [0.0, 7.56, 17.23], [2.52, 5.04, 17.58], [0.0, 7.56, 19.66], [-0.01, 5.09, 20.58], [2.48, 7.58, 20.59], [2.53, 5.03, 21.49], [0.06, 7.55, 23.37], [2.57, 4.98, 23.92], [-6.46, 8.19, 48.42], [-4.07, 8.87, 47.76], [-8.5, 9.69, 47.71], [-2.32, 7.34, 48.69], [-3.96, 10.87, 46.24], [-2.27, 6.18, 46.39], [-6.56, 6.78, 46.22], [-4.6, 4.98, 46.14], [-2.18, 7.48, 44.15], [-8.23, 10.17, 44.09], [-4.08, 9.37, 44.08], [-6.47, 8.29, 44.04], [-4.79, 4.95, 42.01], [-6.56, 6.83, 41.96], [-5.75, 12.71, 41.97], [-3.85, 10.83, 41.91], [-6.37, 8.31, 39.88], [-4.04, 9.35, 39.83], [-8.27, 10.19, 39.83], [-2.27, 7.47, 39.79], [-3.95, 10.84, 37.75], [-5.72, 12.71, 37.71], [-6.59, 6.83, 37.71], [-4.69, 4.95, 37.66], [-2.17, 7.47, 35.63], [-8.25, 10.19, 35.58], [-4.07, 9.35, 35.57], [-6.47, 8.31, 35.53], [-4.79, 4.95, 33.5], [-6.56, 6.83, 33.45], [-5.75, 12.71, 33.46], [-3.85, 10.83, 33.4], [-6.38, 8.3, 31.4], [-4.03, 9.29, 31.35], [-8.25, 10.2, 31.33], [-2.22, 7.44, 31.23], [-4.08, 10.85, 29.29], [-2.25, 6.09, 29.01], [-6.66, 6.71, 29.31], [-4.63, 5.0, 29.2], [-2.25, 7.47, 26.78], [-8.44, 9.63, 27.7], [-4.18, 8.81, 27.71], [-6.57, 8.05, 27.04], [1.94, 6.51, 48.42], [-0.71, 2.15, 47.76], [-0.1, 8.01, 47.71], [-14.08, 15.74, 48.69], [-0.6, 4.14, 46.24], [-14.04, 14.58, 46.39], [1.84, 5.1, 46.22], [-11.32, 18.43, 46.14], [-13.95, 15.89, 44.15], [0.17, 8.49, 44.09], [-0.72, 2.64, 44.08], [1.94, 6.61, 44.04], [-11.51, 18.4, 42.01], [1.84, 5.15, 41.96], [-2.39, 5.99, 41.97], [-0.49, 4.11, 41.91], [2.03, 6.63, 39.88], [-0.68, 2.62, 39.83], [0.13, 8.51, 39.83], [-14.03, 15.88, 39.79], [-0.59, 4.11, 37.75], [-2.36, 5.99, 37.71], [1.82, 5.15, 37.71], [-11.41, 18.39, 37.66], [-13.94, 15.87, 35.63], [0.16, 8.51, 35.58], [-0.71, 2.63, 35.57], [1.93, 6.63, 35.53], [-11.51, 18.4, 33.5], [1.84, 5.15, 33.45], [-2.39, 5.99, 33.46], [-0.49, 4.11, 33.4], [2.05, 6.63, 31.37], [-0.7, 2.74, 31.21], [0.17, 8.5, 31.33], [-14.05, 15.95, 31.33], [-0.58, 4.08, 28.97], [-14.17, 14.49, 29.28], [1.8, 5.15, 29.19], [-11.41, 18.41, 29.18], [-13.99, 15.58, 27.03], [0.0, 8.13, 27.63], [-0.54, 2.41, 26.78], [1.94, 6.62, 27.02], [-9.82, 14.92, 48.42], [-7.43, 15.59, 47.76], [-11.86, 16.41, 47.71], [-5.68, 14.06, 48.69], [-12.36, 12.55, 46.24], [-5.63, 12.9, 46.39], [-9.92, 13.5, 46.22], [-7.96, 11.7, 46.14], [-5.54, 14.21, 44.15], [-11.59, 16.9, 44.09], [-7.44, 16.09, 44.08], [-9.83, 15.01, 44.04], [-8.15, 11.68, 42.01], [-9.92, 13.55, 41.96], [-14.15, 14.39, 41.97], [-12.25, 12.51, 41.91], [-9.73, 15.03, 39.88], [-7.4, 16.07, 39.83], [-11.63, 16.91, 39.83], [-5.63, 14.2, 39.79], [-12.35, 12.52, 37.75], [-14.13, 14.39, 37.71], [-9.95, 13.55, 37.71], [-8.05, 11.67, 37.66], [-5.53, 14.19, 35.63], [-11.61, 16.91, 35.58], [-7.43, 16.07, 35.57], [-9.83, 15.04, 35.53], [-8.15, 11.68, 33.5], [-9.92, 13.55, 33.45], [-14.15, 14.39, 33.46], [-12.25, 12.51, 33.4], [-9.72, 15.04, 31.39], [-7.38, 16.03, 31.35], [-11.63, 16.92, 31.33], [-5.6, 14.18, 31.25], [-12.37, 12.65, 29.41], [-5.74, 12.87, 29.04], [-9.93, 13.54, 29.23], [-8.03, 11.66, 29.14], [-5.66, 14.13, 26.78], [-11.74, 16.51, 27.57], [-7.37, 15.67, 27.84], [-9.76, 15.01, 27.04]], "relaxed_positions_A": [[-10.08, 12.61, 7.31], [-7.56, 10.09, 7.63], [-10.08, 12.61, 9.69], [-5.05, 15.13, 10.6], [-7.57, 12.6, 10.59], [-7.56, 10.08, 11.47], [-10.08, 12.6, 13.56], [-7.56, 10.08, 13.91], [-10.08, 12.6, 17.23], [-7.56, 10.08, 17.58], [-10.08, 12.6, 19.66], [-5.06, 15.11, 20.56], [-7.57, 12.57, 20.54], [-7.59, 10.07, 21.47], [-10.14, 12.53, 23.43], [-7.61, 10.08, 23.87], [-10.08, 17.65, 7.31], [-7.56, 15.13, 7.63], [-10.08, 17.65, 9.69], [-10.09, 15.13, 10.6], [-7.57, 17.65, 10.59], [-7.56, 15.13, 11.47], [-10.08, 17.65, 13.56], [-7.56, 15.13, 13.91], [-10.08, 17.65, 17.23], [-7.56, 15.13, 17.58], [-10.08, 17.65, 19.66], [-10.1, 15.1, 20.55], [-7.56, 17.61, 20.57], [-7.61, 15.09, 21.43], [-10.1, 17.6, 23.48], [-7.61, 15.04, 23.83], [-5.04, 7.57, 7.31], [-2.52, 5.04, 7.63], [-5.04, 7.57, 9.69], [-0.01, 10.08, 10.6], [-2.53, 7.56, 10.59], [-2.52, 5.04, 11.47], [-5.04, 7.56, 13.56], [-2.52, 5.04, 13.91], [-5.04, 7.56, 17.23], [-2.52, 5.04, 17.58], [-5.04, 7.56, 19.66], [-5.04, 5.06, 20.55], [-2.53, 7.58, 20.56], [-2.48, 5.02, 21.48], [-5.05, 7.63, 23.38], [-2.65, 5.16, 23.89], [-5.04, 12.61, 7.31], [-2.52, 10.09, 7.63], [-5.04, 12.61, 9.69], [-5.05, 10.08, 10.6], [-2.53, 12.6, 10.59], [-2.52, 10.08, 11.47], [-5.04, 12.6, 13.56], [-2.52, 10.08, 13.91], [-5.04, 12.6, 17.23], [-2.52, 10.08, 17.58], [-5.04, 12.6, 19.66], [-5.04, 10.08, 20.58], [-2.52, 12.61, 20.56], [-2.49, 10.08, 21.46], [-5.01, 12.53, 23.44], [-2.47, 10.1, 23.86], [0.0, 2.52, 7.31], [-12.6, 15.13, 7.63], [0.0, 2.53, 9.69], [5.04, 5.04, 10.6], [2.51, 2.52, 10.59], [-12.6, 15.13, 11.47], [0.0, 2.52, 13.56], [-12.6, 15.13, 13.91], [0.0, 2.52, 17.23], [-12.6, 15.13, 17.58], [0.0, 2.52, 19.66], [-10.09, 20.13, 20.52], [-12.57, 17.64, 20.53], [-12.7, 15.18, 21.47], [-0.13, 2.73, 24.12], [-12.52, 15.02, 23.88], [0.0, 7.57, 7.31], [2.52, 5.04, 7.63], [0.0, 7.57, 9.69], [-0.01, 5.04, 10.6], [2.51, 7.56, 10.59], [2.52, 5.04, 11.47], [0.0, 7.56, 13.56], [2.52, 5.04, 13.91], [0.0, 7.56, 17.23], [2.52, 5.04, 17.58], [0.0, 7.56, 19.66], [-0.01, 5.09, 20.56], [2.48, 7.58, 20.57], [2.53, 5.03, 21.51], [0.04, 7.57, 23.42], [2.58, 4.99, 23.92], [-6.45, 8.19, 48.43], [-4.06, 8.87, 47.77], [-8.49, 9.69, 47.72], [-2.31, 7.34, 48.7], [-3.95, 10.87, 46.25], [-2.26, 6.18, 46.4], [-6.55, 6.78, 46.23], [-4.59, 4.98, 46.15], [-2.17, 7.48, 44.16], [-8.22, 10.17, 44.1], [-4.07, 9.37, 44.1], [-6.46, 8.29, 44.05], [-4.78, 4.95, 42.02], [-6.55, 6.83, 41.97], [-5.74, 12.71, 41.98], [-3.84, 10.83, 41.92], [-6.36, 8.31, 39.89], [-4.03, 9.35, 39.84], [-8.26, 10.19, 39.84], [-2.26, 7.47, 39.8], [-3.94, 10.84, 37.76], [-5.71, 12.71, 37.72], [-6.58, 6.83, 37.72], [-4.68, 4.95, 37.67], [-2.16, 7.47, 35.64], [-8.24, 10.19, 35.59], [-4.06, 9.35, 35.58], [-6.46, 8.31, 35.55], [-4.78, 4.95, 33.51], [-6.55, 6.83, 33.46], [-5.74, 12.71, 33.47], [-3.84, 10.83, 33.42], [-6.38, 8.29, 31.41], [-4.03, 9.29, 31.36], [-8.24, 10.2, 31.34], [-2.23, 7.45, 31.24], [-4.06, 10.84, 29.3], [-2.24, 6.09, 29.03], [-6.65, 6.73, 29.3], [-4.62, 5.01, 29.21], [-2.22, 7.44, 26.8], [-8.45, 9.65, 27.72], [-4.15, 8.82, 27.67], [-6.57, 8.08, 27.04], [1.95, 6.51, 48.43], [-0.7, 2.15, 47.77], [-0.09, 8.01, 47.72], [-14.07, 15.74, 48.7], [-0.59, 4.14, 46.25], [-14.03, 14.58, 46.4], [1.85, 5.1, 46.23], [-11.31, 18.43, 46.15], [-13.94, 15.89, 44.16], [0.18, 8.49, 44.1], [-0.71, 2.64, 44.1], [1.95, 6.61, 44.05], [-11.5, 18.4, 42.02], [1.85, 5.15, 41.97], [-2.38, 5.99, 41.98], [-0.48, 4.11, 41.92], [2.04, 6.63, 39.89], [-0.67, 2.62, 39.84], [0.14, 8.51, 39.84], [-14.02, 15.88, 39.8], [-0.58, 4.11, 37.76], [-2.35, 5.99, 37.72], [1.83, 5.15, 37.72], [-11.4, 18.39, 37.67], [-13.93, 15.87, 35.64], [0.17, 8.51, 35.59], [-0.7, 2.63, 35.58], [1.94, 6.63, 35.55], [-11.5, 18.4, 33.51], [1.85, 5.15, 33.46], [-2.38, 5.99, 33.47], [-0.48, 4.11, 33.42], [2.05, 6.63, 31.38], [-0.71, 2.73, 31.21], [0.18, 8.5, 31.34], [-14.05, 15.94, 31.34], [-0.58, 4.08, 29.0], [-14.16, 14.49, 29.29], [1.8, 5.17, 29.18], [-11.41, 18.43, 29.19], [-13.99, 15.58, 27.04], [0.0, 8.16, 27.64], [-0.54, 2.41, 26.78], [1.93, 6.63, 27.01], [-9.81, 14.92, 48.43], [-7.42, 15.59, 47.77], [-11.85, 16.41, 47.72], [-5.67, 14.06, 48.7], [-12.35, 12.55, 46.25], [-5.62, 12.9, 46.4], [-9.91, 13.5, 46.23], [-7.95, 11.7, 46.15], [-5.53, 14.21, 44.16], [-11.58, 16.9, 44.1], [-7.43, 16.09, 44.1], [-9.82, 15.02, 44.05], [-8.14, 11.68, 42.02], [-9.91, 13.55, 41.97], [-14.14, 14.39, 41.98], [-12.24, 12.51, 41.92], [-9.72, 15.03, 39.89], [-7.4, 16.07, 39.84], [-11.62, 16.91, 39.84], [-5.62, 14.2, 39.8], [-12.34, 12.52, 37.76], [-14.12, 14.39, 37.72], [-9.94, 13.55, 37.72], [-8.04, 11.67, 37.67], [-5.52, 14.19, 35.64], [-11.6, 16.91, 35.59], [-7.42, 16.07, 35.58], [-9.82, 15.04, 35.55], [-8.14, 11.68, 33.51], [-9.91, 13.55, 33.46], [-14.14, 14.39, 33.47], [-12.24, 12.51, 33.42], [-9.73, 15.03, 31.39], [-7.38, 16.04, 31.35], [-11.63, 16.93, 31.33], [-5.6, 14.18, 31.27], [-12.37, 12.64, 29.41], [-5.73, 12.85, 29.06], [-9.93, 13.54, 29.23], [-8.03, 11.66, 29.16], [-5.65, 14.09, 26.8], [-11.75, 16.51, 27.62], [-7.36, 15.66, 27.84], [-9.78, 15.02, 27.06]], "largest_force_eV_per_A": 0.059}, "run_times": ["structure search with the learned potential PET-MAD and D3 (228 atoms): 243 s on 16 vCPUs (AMD EPYC).", "r²SCAN+rVV10 potentials and edges of a bulk crystal in our DFT code, 2 runs (8 atoms): 6 to 8 s each on 16 vCPUs (AMD EPYC).", "HSE06 band edges of a bulk crystal in our DFT code, 2 runs (8 atoms): 8 to 24 s each on 16 vCPUs (AMD EPYC, Intel Xeon).", "r²SCAN+rVV10 relaxation of a slab in our DFT code, 3 runs (96 to 228 atoms): 104 to 2,216 s each on 16 vCPUs (Intel Xeon).", "r²SCAN+rVV10 single point of a slab in our DFT code (228 atoms): 570 s on 60 vCPUs (Intel Xeon).", "r²SCAN+rVV10 single point of a slab in our DFT code, 2 runs (96 to 132 atoms): 160 to 231 s each on 16 vCPUs (Intel Xeon)."]}